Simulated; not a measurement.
{"material": "F-43m AlAs(110) on P6₃/m Si₃N₄(10-10)", "family": "junctions of semiconductors and insulators", "design": {"substrate": "Si3N4", "film": "AlAs", "fit": 1}, "method": "One abrupt interface between two stoichiometric slabs in vacuum, at 0 K, with the film strained to the substrate. Indices are on the axes of each space group's standard setting. Each crystal was relaxed beforehand in r²SCAN+rVV10 in VASP. The learned potential PET-MAD ranked its faces and endings, and with D3 chose the arrangement, and but for magnetic metals and some other magnets set the film's thinning and inner displacements and each slab's far face, which DFT holds as they are. r²SCAN+rVV10 in our DFT code (PAW, 480 eV, dipole correction) relaxed up to 6 Å on each side of the interface, and the same atoms of each slab alone, for up to three pairs of endings. The values are those of the pair with the highest work of separation less the cost of its two cuts, which is the potential's less what the bare slabs gain in DFT. Band edges are those of the unstrained bulk crystals in HSE06, plus any spin–orbit shift from r²SCAN in VASP, lined up by the atoms' potentials in each slab's middle, and followed to the interface along any field there.", "check_against_measurements": {"summary": "The valence offsets were compared with published measurements on 103 pairs, whatever face was measured, and the conduction offsets on 40, many of them derived from measured gaps. They were 0.91 and 0.93 eV off (root mean square). Half of the valence offsets were within 0.38 eV, but 19 missed by over 1 eV, and the worst by 3.9 eV. Sorted afterwards, those with a face that is said to be made neutral by a partly filled plane, or with a warning of a field, did no better than predicting no change, and those with a gap of over 6 eV were about 1.2 eV off. The work and the dipole are unchecked. About a fifth of the library was added after this comparison: most of its magnets, ordered alloys and semimetals, every crystal of over 24 atoms, and those with Pr, Nd or a noble gas.", "properties": {"valence offset": {"bar": "missed, with a mean error in a change of 0.92 eV, against a bar of 0.35 and 1.76 for predicting no change", "least_change_taken_as_resolved": "0.95 eV"}, "conduction offset": {"bar": "missed, with a mean error in a change of 0.70 eV, against a bar of 0.35 and 1.42 for predicting no change", "least_change_taken_as_resolved": "0.95 eV"}}}, "known_limit": "Our DFT code often warns that a k-mesh, which is shifted off Γ, lacks the crystal's symmetry. For 107 bulk crystals with that warning, the HSE06 gaps were within 0.1 eV of VASP's. Its effect on the slabs is untested.", "warnings": ["Nothing tests how far the two crystals would react in time, or whether this interface could be grown. Other faces, endings or oxygen contents can give very different values."], "caution": "Some of these results are doubtful; see the notes after them.", "substrate": {"formula": "Si3N4", "space_group": "P6_3/m", "lattice_lengths_A": [7.597, 7.597, 2.903], "face": "(10-10)", "cells_in_the_ending": 1, "outer_planes_before_relaxing": "Si, N₃ at 0.6 Å, Si at 1.1 Å, Si at 1.5 Å", "on_the_relaxed_bare_face": "each element's outermost atom lies at a depth of 0.0 Å for N and 0.1 Å for Si", "hse06_gap_eV": 5.79, "r2scan_rvv10_gap_without_spin_orbit_coupling_eV": 4.97, "spin_orbit_coupling_included": false, "bare_ionisation_energy_eV": 7.54, "bare_electron_affinity_eV": 1.75}, "film": {"formula": "AlAs", "space_group": "F-43m", "lattice_lengths_A": [5.667, 5.667, 5.667], "face": "(110)", "cells_in_the_ending": 1, "outer_planes_before_relaxing": "AlAs, AlAs at 2.0 Å", "on_the_relaxed_bare_face": "each element's outermost atom lies at a depth of 0.0 Å for As and 0.7 Å for Al", "note": "The lattice lengths are the unstrained crystal's, and the bare levels the strained film's.", "hse06_gap_eV": 1.98, "r2scan_rvv10_gap_without_spin_orbit_coupling_eV": 1.76, "spin_orbit_coupling_included": true, "bare_ionisation_energy_eV": 5.71, "bare_electron_affinity_eV": 3.73}, "fit": "4 cells of AlAs(110) on 4 of Si₃N₄(10-10), with [1-10] along [1-213], in 88.2 Å² and 240 atoms; the film is strained by +1.5% and −4.3% in the plane and +1.5% along its normal", "values": {"valence_offset_eV": 0.65, "conduction_offset_eV": -3.16, "work_of_separation_J_per_m2": 1.86, "shortest_distance_across_A": 1.85, "interface_dipole_eV": -1.18, "alignment": "straddling (type I), with the lower conduction edge in AlAs and the higher valence edge in AlAs"}, "standard_errors": {}, "definitions": {"valence_offset_eV": "The film's valence edge less the substrate's.", "conduction_offset_eV": "The film's conduction edge less the substrate's.", "work_of_separation_J_per_m2": "The energy to part the interface into two relaxed slabs, with the film still strained.", "shortest_distance_across_A": "The shortest distance between an atom of the substrate and one of the film.", "interface_dipole_eV": "How far joining raises the film's levels against the substrate's, from where a common vacuum level puts them."}, "search": ["the learned potential PET-MAD, with D3's dispersion, relaxed 32 placings, and has a work of separation of 1.84 J/m² for this one", "Si₃N₄ ends, before relaxing and in one cell of its face, in Si, N₃ at 0.6 Å, Si at 1.1 Å, Si at 1.5 Å", "AlAs ends, before relaxing and in one cell of its face, in AlAs, AlAs at 2.0 Å"], "other_endings": [], "bonding": "shortest distance across 1.85 Å (Al–N, the film's atom first); contacts within 1.17 times their covalent radii and 0.7 Å of both atoms' shortest: Al–N 3.4 per nm² at 1.85–1.89 Å, As–N 1.1 per nm² at 1.95 Å, As–Si 2.3 per nm² at 2.32–2.42 Å, Al–Si 2.3 per nm² at 2.40–2.42 Å", "structure": {"cell_A": [[2.903, 7.597, 0.0], [-8.708, 7.597, 0.0], [0.0, 0.0, 50.4]], "symbols": "Si N N N Si Si N N Si Si N N N Si Si N N N Si Si N N Si Si N N N Si Si N N N Si Si N N Si Si N N N Si Si N N N Si Si N N Si Si N N N Si Si N N N Si Si N N Si Si N N N Si Si N N N Si Si N N Si Si N N N Si Si N N N Si Si N N Si Si N N N Si Si N N N Si Si N N Si Si N N N Si Si N N N Si Si N N Si Si N N N Si Si N N N Si Si N N Si Si N N N Si Si N N N Si Si N N Si Si N N N Si Si N N N Si Si N N Si Si N N N Si Al As Al As Al As Al As Al As Al As Al As Al As Al As Al As Al As Al As Al As Al As Al As Al As Al As Al As Al As Al As Al As Al As Al As Al As Al As Al As Al As Al As Al As Al As Al As Al As Al As Al As Al As Al As", "substrate_atoms": 168, "positions_from_the_learned_potential_A": [[-7.98, 7.37, 7.19], [-3.63, 11.39, 7.01], [-6.53, 6.57, 7.13], [-5.08, 8.99, 7.31], [-3.63, 9.93, 7.72], [-3.63, 12.61, 8.09], [-5.08, 12.87, 9.04], [-3.63, 9.95, 9.47], [-5.08, 10.01, 10.42], [-5.08, 13.0, 10.78], [-6.53, 6.23, 11.22], [-5.08, 8.61, 11.44], [-5.08, 11.4, 11.44], [-3.63, 7.81, 11.93], [-5.08, 11.18, 13.16], [-6.53, 7.6, 13.64], [-3.63, 10.37, 13.66], [-5.08, 12.77, 13.86], [-6.53, 6.0, 14.31], [-3.63, 8.97, 14.69], [-5.08, 9.0, 15.63], [-6.53, 6.19, 16.04], [-5.08, 13.82, 16.99], [-5.08, 9.19, 17.36], [-3.63, 10.03, 17.81], [-5.08, 12.42, 18.01], [-5.08, 7.6, 18.03], [-3.63, 11.61, 18.51], [-7.98, 7.38, 19.74], [-3.63, 11.39, 20.21], [-6.53, 6.58, 20.25], [-5.08, 8.96, 20.45], [-3.64, 9.81, 20.89], [-3.62, 12.76, 21.25], [-5.07, 12.77, 22.21], [-3.66, 10.07, 22.61], [-5.08, 10.02, 23.6], [-5.06, 12.87, 23.92], [-6.51, 6.08, 24.41], [-5.08, 8.5, 24.42], [-5.05, 11.35, 24.71], [-3.6, 7.73, 24.9], [-5.08, 7.37, 7.19], [-3.63, 3.79, 7.01], [-3.63, 6.57, 7.13], [-2.18, 8.99, 7.31], [-0.73, 9.93, 7.72], [-3.63, 5.01, 8.09], [-5.08, 5.27, 9.04], [-0.73, 9.95, 9.47], [-2.18, 10.01, 10.42], [-5.08, 5.4, 10.78], [-3.63, 6.23, 11.22], [-2.18, 8.61, 11.44], [-2.18, 11.4, 11.44], [-0.73, 7.81, 11.93], [-2.18, 11.18, 13.16], [-3.63, 7.6, 13.64], [-0.73, 10.37, 13.66], [-5.08, 5.17, 13.86], [-3.63, 6.0, 14.31], [-0.73, 8.97, 14.69], [-2.18, 9.0, 15.63], [-3.63, 6.19, 16.04], [-5.08, 6.22, 16.99], [-2.18, 9.19, 17.36], [-0.73, 10.03, 17.81], [-5.08, 4.82, 18.01], [-2.18, 7.6, 18.03], [-3.63, 4.01, 18.51], [-5.08, 7.38, 19.74], [-3.62, 3.81, 20.21], [-3.63, 6.58, 20.25], [-2.19, 8.97, 20.43], [-0.73, 9.81, 20.85], [-3.62, 5.17, 21.27], [-5.08, 5.19, 22.2], [-0.72, 10.04, 22.54], [-2.17, 10.0, 23.49], [-5.07, 5.23, 23.95], [-3.64, 6.08, 24.41], [-2.17, 8.43, 24.2], [-2.12, 11.27, 24.64], [-0.7, 7.77, 24.83], [0.72, 7.37, 7.19], [-6.53, 11.39, 7.01], [2.18, 6.57, 7.13], [-7.98, 8.99, 7.31], [-6.53, 9.93, 7.72], [-6.53, 12.61, 8.09], [0.73, 5.27, 9.04], [-6.53, 9.95, 9.47], [0.73, 2.41, 10.42], [0.72, 5.4, 10.78], [2.18, 6.23, 11.22], [-7.98, 8.61, 11.44], [0.73, 3.8, 11.44], [-6.53, 7.81, 11.93], [0.73, 3.58, 13.16], [2.18, 7.6, 13.64], [-6.53, 10.37, 13.66], [0.73, 5.17, 13.86], [2.18, 6.0, 14.31], [-6.53, 8.97, 14.69], [-7.98, 9.0, 15.63], [2.18, 6.19, 16.04], [0.73, 6.22, 16.99], [-7.98, 9.19, 17.36], [-6.53, 10.03, 17.81], [0.73, 4.82, 18.01], [-7.98, 7.6, 18.03], [-6.53, 11.61, 18.51], [0.73, 7.38, 19.74], [-6.54, 11.4, 20.22], [2.17, 6.58, 20.27], [-7.97, 8.97, 20.44], [-6.52, 9.81, 20.9], [-6.55, 12.76, 21.3], [0.71, 5.14, 22.28], [-6.52, 10.04, 22.62], [0.72, 2.37, 23.52], [0.7, 5.15, 24.05], [2.16, 6.02, 24.36], [-8.0, 8.42, 24.29], [0.7, 3.56, 24.75], [-6.53, 7.71, 24.88], [-2.18, 7.37, 7.19], [-0.72, 3.79, 7.01], [-0.73, 6.57, 7.13], [0.73, 8.99, 7.31], [-0.73, 2.33, 7.72], [-0.73, 5.01, 8.09], [-2.18, 5.27, 9.04], [-0.73, 2.35, 9.47], [-2.18, 2.41, 10.42], [-2.18, 5.4, 10.78], [-0.73, 6.23, 11.22], [0.73, 8.61, 11.44], [-2.18, 3.8, 11.44], [2.18, 7.81, 11.93], [-2.18, 3.58, 13.16], [-0.73, 7.6, 13.64], [-0.73, 2.78, 13.66], [-2.18, 5.17, 13.86], [-0.73, 6.0, 14.31], [-0.73, 1.38, 14.69], [0.73, 9.0, 15.63], [-0.73, 6.19, 16.04], [-2.18, 6.22, 16.99], [0.73, 9.19, 17.36], [-0.73, 2.43, 17.81], [-2.18, 4.82, 18.01], [0.73, 7.6, 18.03], [-0.73, 4.01, 18.51], [-2.18, 7.38, 19.74], [-0.72, 3.81, 20.21], [-0.72, 6.58, 20.26], [0.73, 8.98, 20.41], [-0.72, 2.22, 20.85], [-0.72, 5.17, 21.28], [-2.16, 5.21, 22.23], [-0.71, 2.46, 22.55], [-2.17, 2.41, 23.46], [-2.17, 5.25, 23.98], [-0.72, 6.06, 24.56], [0.75, 8.44, 24.2], [-2.22, 3.67, 24.61], [2.14, 7.68, 24.85], [-7.18, 9.96, 42.7], [-1.78, 5.76, 43.39], [-0.71, 5.36, 41.22], [-0.16, 2.98, 41.09], [-7.57, 10.1, 39.06], [-1.94, 5.82, 39.11], [-0.7, 5.36, 37.06], [-0.16, 2.98, 37.06], [-7.59, 10.11, 35.02], [-1.97, 5.83, 35.02], [-0.7, 5.36, 32.99], [-0.16, 2.98, 32.99], [-7.61, 10.15, 30.85], [-1.99, 5.87, 31.05], [-1.01, 5.15, 28.98], [-0.2, 2.91, 28.7], [1.09, 2.9, 26.5], [-3.1, 5.21, 27.57], [-5.73, 13.75, 42.7], [-0.33, 9.56, 43.39], [0.74, 9.16, 41.22], [1.29, 6.78, 41.09], [-6.12, 13.9, 39.06], [-0.49, 9.62, 39.11], [0.75, 9.16, 37.06], [1.3, 6.78, 37.06], [-6.14, 13.91, 35.02], [-0.52, 9.63, 35.02], [0.75, 9.16, 32.99], [1.3, 6.78, 32.99], [-6.22, 13.83, 30.94], [-0.43, 9.63, 30.9], [0.75, 8.95, 28.81], [1.14, 6.54, 28.92], [-6.08, 14.18, 26.98], [-0.82, 8.88, 26.96], [-2.1, 8.06, 42.7], [-5.41, 11.46, 43.39], [-4.34, 11.06, 41.22], [-3.79, 8.68, 41.09], [-2.49, 8.21, 39.06], [-5.57, 11.52, 39.11], [-4.33, 11.06, 37.06], [-3.78, 8.68, 37.06], [-2.51, 8.21, 35.02], [-5.6, 11.53, 35.02], [-4.33, 11.06, 32.99], [-3.78, 8.68, 32.99], [-2.43, 8.26, 31.04], [-5.51, 11.51, 30.81], [-4.15, 11.11, 28.67], [-3.84, 8.77, 29.17], [-2.98, 7.72, 27.23], [-5.47, 11.66, 26.59], [-3.55, 4.26, 42.7], [-6.86, 7.66, 43.39], [-5.79, 7.26, 41.22], [-5.24, 4.88, 41.09], [-3.94, 4.41, 39.06], [-7.02, 7.72, 39.11], [-5.78, 7.26, 37.06], [-5.24, 4.88, 37.06], [-3.96, 4.42, 35.02], [-7.05, 7.73, 35.02], [-5.78, 7.26, 32.99], [-5.24, 4.88, 32.99], [-3.92, 4.4, 31.04], [-7.19, 7.74, 31.02], [-5.8, 7.41, 29.1], [-5.09, 5.05, 29.01], [-3.61, 3.5, 25.82], [-7.0, 8.05, 27.12]], "relaxed_positions_A": [[-7.98, 7.37, 7.19], [-3.63, 11.39, 7.01], [-6.53, 6.57, 7.13], [-5.08, 8.99, 7.31], [-3.63, 9.93, 7.72], [-3.63, 12.61, 8.09], [-5.08, 12.87, 9.04], [-3.63, 9.95, 9.47], [-5.08, 10.01, 10.42], [-5.08, 13.0, 10.78], [-6.53, 6.23, 11.22], [-5.08, 8.61, 11.44], [-5.08, 11.4, 11.44], [-3.63, 7.81, 11.93], [-5.08, 11.18, 13.16], [-6.53, 7.6, 13.64], [-3.63, 10.37, 13.66], [-5.08, 12.77, 13.86], [-6.53, 6.0, 14.31], [-3.63, 8.97, 14.69], [-5.08, 9.0, 15.63], [-6.53, 6.19, 16.04], [-5.08, 13.82, 16.99], [-5.08, 9.19, 17.36], [-3.63, 10.03, 17.81], [-5.08, 12.42, 18.01], [-5.08, 7.6, 18.03], [-3.63, 11.61, 18.51], [-7.98, 7.38, 19.74], [-3.63, 11.39, 20.21], [-6.53, 6.57, 20.24], [-5.08, 8.97, 20.45], [-3.64, 9.81, 20.89], [-3.62, 12.76, 21.26], [-5.07, 12.77, 22.21], [-3.66, 10.06, 22.61], [-5.08, 10.02, 23.61], [-5.06, 12.88, 23.92], [-6.52, 6.1, 24.41], [-5.08, 8.51, 24.45], [-5.05, 11.36, 24.73], [-3.6, 7.75, 24.96], [-5.08, 7.37, 7.19], [-3.63, 3.79, 7.01], [-3.63, 6.57, 7.13], [-2.18, 8.99, 7.31], [-0.73, 9.93, 7.72], [-3.63, 5.01, 8.09], [-5.08, 5.27, 9.04], [-0.73, 9.95, 9.47], [-2.18, 10.01, 10.42], [-5.08, 5.4, 10.78], [-3.63, 6.23, 11.22], [-2.18, 8.61, 11.44], [-2.18, 11.4, 11.44], [-0.73, 7.81, 11.93], [-2.18, 11.18, 13.16], [-3.63, 7.6, 13.64], [-0.73, 10.37, 13.66], [-5.08, 5.17, 13.86], [-3.63, 6.0, 14.31], [-0.73, 8.97, 14.69], [-2.18, 9.0, 15.63], [-3.63, 6.19, 16.04], [-5.08, 6.22, 16.99], [-2.18, 9.19, 17.36], [-0.73, 10.03, 17.81], [-5.08, 4.82, 18.01], [-2.18, 7.6, 18.03], [-3.63, 4.01, 18.51], [-5.08, 7.38, 19.74], [-3.62, 3.81, 20.21], [-3.63, 6.58, 20.25], [-2.19, 8.97, 20.43], [-0.73, 9.81, 20.85], [-3.62, 5.18, 21.28], [-5.08, 5.19, 22.21], [-0.72, 10.03, 22.55], [-2.18, 10.01, 23.5], [-5.07, 5.25, 23.95], [-3.64, 6.09, 24.43], [-2.17, 8.44, 24.23], [-2.12, 11.28, 24.64], [-0.7, 7.78, 24.85], [0.72, 7.37, 7.19], [-6.53, 11.39, 7.01], [2.18, 6.57, 7.13], [-7.98, 8.99, 7.31], [-6.53, 9.93, 7.72], [-6.53, 12.61, 8.09], [0.73, 5.27, 9.04], [-6.53, 9.95, 9.47], [0.73, 2.41, 10.42], [0.72, 5.4, 10.78], [2.18, 6.23, 11.22], [-7.98, 8.61, 11.44], [0.73, 3.8, 11.44], [-6.53, 7.81, 11.93], [0.73, 3.58, 13.16], [2.18, 7.6, 13.64], [-6.53, 10.37, 13.66], [0.73, 5.17, 13.86], [2.18, 6.0, 14.31], [-6.53, 8.97, 14.69], [-7.98, 9.0, 15.63], [2.18, 6.19, 16.04], [0.73, 6.22, 16.99], [-7.98, 9.19, 17.36], [-6.53, 10.03, 17.81], [0.73, 4.82, 18.01], [-7.98, 7.6, 18.03], [-6.53, 11.61, 18.51], [0.73, 7.38, 19.74], [-6.54, 11.4, 20.22], [2.17, 6.58, 20.27], [-7.97, 8.97, 20.44], [-6.53, 9.81, 20.9], [-6.55, 12.76, 21.3], [0.7, 5.14, 22.27], [-6.52, 10.03, 22.62], [0.71, 2.37, 23.53], [0.71, 5.17, 24.03], [2.17, 6.04, 24.33], [-8.01, 8.44, 24.35], [0.7, 3.58, 24.75], [-6.54, 7.72, 24.91], [-2.18, 7.37, 7.19], [-0.72, 3.79, 7.01], [-0.73, 6.57, 7.13], [0.73, 8.99, 7.31], [-0.73, 2.33, 7.72], [-0.73, 5.01, 8.09], [-2.18, 5.27, 9.04], [-0.73, 2.35, 9.47], [-2.18, 2.41, 10.42], [-2.18, 5.4, 10.78], [-0.73, 6.23, 11.22], [0.73, 8.61, 11.44], [-2.18, 3.8, 11.44], [2.18, 7.81, 11.93], [-2.18, 3.58, 13.16], [-0.73, 7.6, 13.64], [-0.73, 2.78, 13.66], [-2.18, 5.17, 13.86], [-0.73, 6.0, 14.31], [-0.73, 1.38, 14.69], [0.73, 9.0, 15.63], [-0.73, 6.19, 16.04], [-2.18, 6.22, 16.99], [0.73, 9.19, 17.36], [-0.73, 2.43, 17.81], [-2.18, 4.82, 18.01], [0.73, 7.6, 18.03], [-0.73, 4.01, 18.51], [-2.18, 7.38, 19.74], [-0.73, 3.81, 20.21], [-0.72, 6.58, 20.26], [0.73, 8.98, 20.41], [-0.72, 2.22, 20.86], [-0.72, 5.17, 21.28], [-2.17, 5.22, 22.24], [-0.71, 2.45, 22.56], [-2.17, 2.41, 23.48], [-2.17, 5.26, 23.99], [-0.72, 6.07, 24.56], [0.75, 8.45, 24.25], [-2.22, 3.67, 24.63], [2.14, 7.67, 24.92], [-7.17, 9.96, 42.77], [-1.77, 5.77, 43.45], [-0.7, 5.37, 41.28], [-0.15, 2.99, 41.15], [-7.56, 10.11, 39.12], [-1.93, 5.83, 39.17], [-0.69, 5.37, 37.12], [-0.15, 2.99, 37.12], [-7.58, 10.12, 35.08], [-1.96, 5.84, 35.08], [-0.69, 5.37, 33.05], [-0.15, 2.99, 33.05], [-7.6, 10.16, 30.89], [-1.99, 5.87, 31.1], [-0.99, 5.15, 29.03], [-0.17, 2.91, 28.73], [1.08, 2.92, 26.48], [-3.08, 5.22, 27.62], [-5.72, 13.76, 42.77], [-0.32, 9.56, 43.45], [0.75, 9.17, 41.28], [1.3, 6.79, 41.15], [-6.11, 13.91, 39.12], [-0.48, 9.63, 39.17], [0.76, 9.17, 37.12], [1.3, 6.79, 37.12], [-6.13, 13.92, 35.08], [-0.51, 9.64, 35.08], [0.76, 9.17, 33.05], [1.3, 6.79, 33.05], [-6.21, 13.84, 31.0], [-0.41, 9.64, 30.95], [0.75, 8.97, 28.85], [1.14, 6.55, 29.0], [-6.09, 14.24, 27.06], [-0.83, 8.9, 26.99], [-2.09, 8.06, 42.77], [-5.4, 11.46, 43.45], [-4.33, 11.07, 41.28], [-3.78, 8.69, 41.15], [-2.48, 8.21, 39.12], [-5.56, 11.53, 39.17], [-4.32, 11.07, 37.12], [-3.78, 8.69, 37.12], [-2.5, 8.22, 35.08], [-5.59, 11.54, 35.08], [-4.32, 11.07, 33.05], [-3.78, 8.69, 33.05], [-2.42, 8.27, 31.09], [-5.49, 11.52, 30.86], [-4.15, 11.12, 28.69], [-3.85, 8.79, 29.23], [-2.99, 7.74, 27.28], [-5.48, 11.7, 26.6], [-3.55, 4.26, 42.77], [-6.85, 7.66, 43.45], [-5.78, 7.27, 41.28], [-5.23, 4.89, 41.15], [-3.94, 4.41, 39.12], [-7.01, 7.73, 39.17], [-5.77, 7.27, 37.12], [-5.23, 4.89, 37.12], [-3.95, 4.42, 35.08], [-7.04, 7.74, 35.08], [-5.77, 7.27, 33.05], [-5.23, 4.89, 33.05], [-3.92, 4.41, 31.09], [-7.18, 7.75, 31.08], [-5.8, 7.41, 29.15], [-5.08, 5.06, 29.05], [-3.61, 3.54, 25.83], [-6.97, 8.08, 27.16]], "largest_force_eV_per_A": 0.043}, "notes_on_the_results": {"warnings": ["The slab of Si₃N₄ carries a field, by which its levels are put 0.14 eV higher at the interface than in its middle. The values are less sure for that.", "Alone, the slab of Si₃N₄ has states deep in its gap, as a face that isn't fully reconstructed does. Its bare levels, the dipole and the work may therefore be far from a real surface's, and so may the line-up where the crystals hardly bond.", "The joined cell has rearranged, moving an atom of Al in AlAs by 1.5 Å, and another search could end elsewhere."]}, "run_times": ["structure search with the learned potential PET-MAD and D3 (240 atoms): 757 s on 16 vCPUs (AMD EPYC).", "r²SCAN+rVV10 potentials and edges of a bulk crystal in our DFT code, 2 runs (2 to 14 atoms): 4 to 7 s each on 16 vCPUs (AMD EPYC).", "HSE06 band edges of a bulk crystal in our DFT code, 2 runs (2 to 14 atoms): 6 to 12 s each on 16 vCPUs (AMD EPYC).", "r²SCAN+rVV10 relaxation of a slab in our DFT code, 3 runs (72 to 240 atoms): 175 to 902 s each on 16 vCPUs (Intel Xeon).", "r²SCAN+rVV10 single point of a slab in our DFT code, 3 runs (72 to 240 atoms): 43 to 338 s each on 16 vCPUs (Intel Xeon)."]}